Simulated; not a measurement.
{"series": "Adsorption of the hydrides of group 16 on hydroxylated anatase TiO₂(001), with 4.7 terminal OH per nm²", "what_changes": "the element", "about": "These values are gathered from the members' own records, and the series may have further members that aren't given here. A pair of members is compared in the methods that have both. The methods disagree on it if two put it in opposite orders, each by more than any stated margin, and it's otherwise too close to tell if one is within that margin. Signs are counted likewise. A percentage is null where the mean size is within the margin. Agreement between methods doesn't show that they're right.", "quantities": [{"quantity": "adsorption energy, in eV", "methods_and_checks": ["Plane-wave PAW DFT, with one adsorbate in a periodic slab's cell. A learned potential proposed the poses, r²SCAN+rVV10 relaxed the best, and the other functionals took its lowest structure, which they relaxed again on metals and left as it was elsewhere, so another form may be lower in them. Each value is for the lowest structure found in which the adsorbate stays whole, counted from the clean slab and the free adsorbate, and is negative for binding. A member that reacted in every start, or in effect in its lowest structure, is missing. Reactions weren't searched for and no barrier was calculated, so a member with no remark on a lower product may be only metastable too. Members can also differ in their cell, as each one's coverage shows, and unlike surfaces in their slab's thickness and in how fully they're ended."], "members": [{"member": "H2O", "note": "0.8 per nm²; hydrogen-bonded; its class is unchecked against measurements", "r²SCAN+rVV10": -0.71, "rev-vdW-DF2": -0.67, "RPBE-D3": -0.61, "HSE06-D3": -0.69, "ωB97M-V": -0.6}, {"member": "H2S", "note": "0.8 per nm²; hydrogen-bonded; its class is unchecked against measurements", "r²SCAN+rVV10": -0.45, "rev-vdW-DF2": -0.43, "RPBE-D3": -0.46, "HSE06-D3": -0.49, "ωB97M-V": -0.38}, {"member": "H2Se", "note": "0.8 per nm²; hydrogen-bonded; its class is unchecked against measurements", "r²SCAN+rVV10": -0.43, "rev-vdW-DF2": -0.4, "RPBE-D3": -0.42, "HSE06-D3": -0.48, "ωB97M-V": -0.35}], "agreement": {"margin": 0.05, "all methods": {"on_each_member's_sign": {"agree": 3, "disagree": 0}, "on_each_pair's_order": {"agree": 2, "disagree": 0, "too_close_to_tell": 1}}, "rev-vdW-DF2 against r²SCAN+rVV10": {"on_each_member's_sign": {"agree": 3, "disagree": 0}, "on_each_pair's_order": {"agree": 2, "disagree": 0, "too_close_to_tell": 1}, "mean_difference": 0.03, "mean_absolute_difference_as_percent_of_the_mean_size": 5.7, "mean_absolute_difference_in_changes_between_members_as_percent_of_their_mean_size": 7.1}, "RPBE-D3 against r²SCAN+rVV10": {"on_each_member's_sign": {"agree": 3, "disagree": 0}, "on_each_pair's_order": {"agree": 2, "disagree": 0, "too_close_to_tell": 1}, "mean_difference": 0.0333, "mean_absolute_difference_as_percent_of_the_mean_size": 7.5, "mean_absolute_difference_in_changes_between_members_as_percent_of_their_mean_size": 39.3}, "HSE06-D3 against r²SCAN+rVV10": {"on_each_member's_sign": {"agree": 3, "disagree": 0}, "on_each_pair's_order": {"agree": 2, "disagree": 0, "too_close_to_tell": 1}, "mean_difference": -0.0233, "mean_absolute_difference_as_percent_of_the_mean_size": 6.9, "mean_absolute_difference_in_changes_between_members_as_percent_of_their_mean_size": 25.0}, "ωB97M-V against r²SCAN+rVV10": {"on_each_member's_sign": {"agree": 3, "disagree": 0}, "on_each_pair's_order": {"agree": 2, "disagree": 0, "too_close_to_tell": 1}, "mean_difference": 0.0867, "mean_absolute_difference_as_percent_of_the_mean_size": 16.4, "mean_absolute_difference_in_changes_between_members_as_percent_of_their_mean_size": 14.3}}}]}